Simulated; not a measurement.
{"formula": "ScNb3Se6", "space_group": "P6_3/mcm", "property": "orbital make-up of the electronic states", "method": {"name": "r²SCAN, with Löwdin's projections of the states", "program": "our DFT code", "known_error": "In our tests on 61 crystals, our DFT code and VASP agreed within 0.05 eV on a centre and 1 point on a share nine times in ten, but another choice of orbitals often changes a share by 10 to 60% of itself, and typically moves a centre by 0.1 eV, or by 0.3 for an early metal's d and 0.7 for a metal's p."}, "notes": ["Our DFT code projects the states on free atoms' orbitals, made orthogonal by Löwdin's method, and our own script averages over energy, so counts and shares are approximate.", "A shell's centre is the mean energy of the middle 80% of its filled states, over all its element's atoms, and its marks are the means around their 10% and 90% points. Its count includes its share of the bonds, so a formally empty shell has one too.", "Energies are from the valence-band top, and states are counted down to −17 eV. A shell may have gaps between its marks, so its centre is a mean and needn't be a level. Weight in a distant band can pull a mark far out, and the centre too.", "The shares of the highest filled and the lowest empty state are means over any states that are degenerate with them. Those within 0.3 eV can differ, since a flatter band nearby can outweigh that state.", "The rest of the states lies in shells that aren't named, such as most elements' outer s, or in no orbital, as between the atoms. Most metals' empty p shells aren't projected on, so their neighbours' counts and shares take in part of that weight.", "The d shell of Sc is wide enough to take in part of the neighbours' states, so its weight in the filled states can be too high.", "These states are calculated without spin–orbit coupling, which would split Se 4p."], "caution": "The crystal's structure or ground state is in some doubt; see the notes after the results.", "values": {"filled_shells": {"Sc 3d": {"electrons_per_atom": 1.7, "centre_eV": null, "lower_mark_eV": null, "upper_mark_eV": -1.2}, "Nb 4d": {"electrons_per_atom": 4.2, "centre_eV": -3.13, "lower_mark_eV": null, "upper_mark_eV": -0.9}, "Se 4p": {"electrons_per_atom": 4.4, "centre_eV": -4.18, "lower_mark_eV": -6.0, "upper_mark_eV": -2.5}}, "shares_within_0.3_eV_of_the_valence_band_top_percent": {"Nb 4d": 69, "Se 4p": 20, "Sc 3d": 5, "the rest": 5}, "shares_within_0.3_eV_of_the_conduction_band_bottom_percent": {"Sc 3d": 47, "Nb 4d": 37, "Se 4p": 8, "the rest": 9}, "shares_of_the_highest_filled_state_percent": {"Nb 4d": 71, "Se 4p": 23, "the rest": 6}, "shares_of_the_lowest_empty_state_percent": {"Sc 3d": 40, "Nb 4d": 40, "Se 4p": 9, "the rest": 11}}, "structure": {"cell": {"a": 6.058, "c": 13.513}, "sites": [["Sc", "2b", 0, 0, 0], ["Nb", "2a", 0, 0, 0.25], ["Nb", "4c", "1/3", "2/3", 0.25], ["Se", "12k", 0.338, 0, 0.1267]], "relaxed_in": "r²SCAN", "starting_structure": "a guess, made by putting other elements into another crystal's structure, and relaxing or resizing it with learned potentials"}, "ground_state": {"method": "r²SCAN", "program": "our DFT code", "energy_above_hull_meV_per_atom": 0, "magnetic_order": "none"}, "notes_on_the_results": {"notes": ["Part of Sc 3d lies far down, among the s bands, which pull its lower mark down to −9.8 eV, and can pull its centre too, which comes out at −3.91 eV, so neither is given as a value.", "Part of Nb 4d lies far down, among the s bands, which pull its lower mark down to −8.4 eV, so that isn't given as a value.", "The remaining notes are on the crystal's structure and ground state.", "In r²SCAN, a gap as narrow as this crystal's is often half the real one, or less."]}, "run_times": {"this_property": ["Our DFT code, r²SCAN single point with density of states (20 atoms, 108 k-points, 484-point k-mesh for the density of states): 20 s on 16 vCPUs (AMD EPYC)."]}}